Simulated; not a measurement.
{"material": "P-4m2 AlInP₂(100) [zincblende (110)] on P6₃/mmc InGaO₃(11-20)", "family": "junctions of semiconductors and insulators", "design": {"substrate": "InGaO3", "film": "AlInP2", "fit": 1}, "method": "One abrupt interface between two stoichiometric slabs in vacuum, at 0 K, with the film strained to the substrate. Indices are on the axes of each space group's standard setting. Each crystal was relaxed beforehand in r²SCAN+rVV10 in VASP. The learned potential PET-MAD ranked its faces and endings, and with D3 chose the arrangement, and but for magnetic metals and some other magnets set the film's thinning and inner displacements and each slab's far face, which DFT holds as they are. r²SCAN+rVV10 in our DFT code (PAW, 480 eV, dipole correction) relaxed up to 6 Å on each side of the interface, and the same atoms of each slab alone, for up to three pairs of endings. The values are those of the pair with the highest work of separation less the cost of its two cuts, which is the potential's less what the bare slabs gain in DFT. Band edges are those of the unstrained bulk crystals in HSE06, plus any spin–orbit shift from r²SCAN in VASP, lined up by the atoms' potentials in each slab's middle, and followed to the interface along any field there.", "check_against_measurements": {"summary": "The valence offsets were compared with published measurements on 103 pairs, whatever face was measured, and the conduction offsets on 40, many of them derived from measured gaps. They were 0.91 and 0.93 eV off (root mean square). Half of the valence offsets were within 0.38 eV, but 19 missed by over 1 eV, and the worst by 3.9 eV. Sorted afterwards, those with a face that is said to be made neutral by a partly filled plane, or with a warning of a field, did no better than predicting no change, and those with a gap of over 6 eV were about 1.2 eV off. The work and the dipole are unchecked. About a fifth of the library was added after this comparison: most of its magnets, ordered alloys and semimetals, every crystal of over 24 atoms, and those with Pr, Nd or a noble gas.", "properties": {"valence offset": {"bar": "missed, with a mean error in a change of 0.92 eV, against a bar of 0.35 and 1.76 for predicting no change", "least_change_taken_as_resolved": "0.95 eV"}, "conduction offset": {"bar": "missed, with a mean error in a change of 0.70 eV, against a bar of 0.35 and 1.42 for predicting no change", "least_change_taken_as_resolved": "0.95 eV"}}}, "warnings": ["Under this face, AlInP₂'s ordered cell has planes with unlike shares of In and Al, where a random alloy's are alike. So its bare levels and the values belong to this ordering and ending, and needn't be the alloy's.", "AlInP₂ is a small ordered cell, which stands for a crystal whose mixed atoms are usually disordered. Its gap and band edges may differ from a random one's by a few tenths of an eV.", "Nothing tests how far the two crystals would react in time, or whether this interface could be grown. Other faces, endings or oxygen contents can give very different values."], "caution": "Some of these results are doubtful; see the notes after them.", "substrate": {"formula": "InGaO3", "space_group": "P6_3/mmc", "lattice_lengths_A": [3.322, 3.322, 12.027], "face": "(11-20)", "cells_in_the_ending": 1, "outer_planes_before_relaxing": "In₂Ga₂O₆, In₂Ga₂O₆ at 1.7 Å", "on_the_relaxed_bare_face": "each element's outermost atom lies at a depth of 0.0 Å for O, 0.2 Å for In and 0.3 Å for Ga", "hse06_gap_eV": 3.3, "r2scan_rvv10_gap_without_spin_orbit_coupling_eV": 2.19, "spin_orbit_coupling_included": true, "bare_ionisation_energy_eV": 7.21, "bare_electron_affinity_eV": 3.91}, "film": {"formula": "AlInP2", "space_group": "P-4m2", "lattice_lengths_A": [4.0, 4.0, 5.688], "face": "(100)", "cells_in_the_ending": 1, "outer_planes_before_relaxing": "AlP, InP at 2.0 Å", "on_the_relaxed_bare_face": "each element's outermost atom lies at a depth of 0.0 Å for P, 0.7 Å for Al and 2.1 Å for In", "note": "The lattice lengths are the unstrained crystal's, and the bare levels the strained film's.", "hse06_gap_eV": 2.19, "r2scan_rvv10_gap_without_spin_orbit_coupling_eV": 1.84, "spin_orbit_coupling_included": true, "bare_ionisation_energy_eV": 5.96, "bare_electron_affinity_eV": 3.78}, "fit": "3 cells of AlInP₂(100) on 1 of InGaO₃(11-20), with [001] along [1-100], in 69.2 Å² and 170 atoms; the film is strained by +1.1% and +0.2% in the plane and −0.4% along its normal", "values": {"valence_offset_eV": 2.74, "conduction_offset_eV": 1.63, "work_of_separation_J_per_m2": 1.8, "shortest_distance_across_A": 1.72, "interface_dipole_eV": 1.49, "alignment": "staggered (type II), with the lower conduction edge in InGaO₃ and the higher valence edge in AlInP₂"}, "standard_errors": {}, "definitions": {"valence_offset_eV": "The film's valence edge less the substrate's.", "conduction_offset_eV": "The film's conduction edge less the substrate's.", "work_of_separation_J_per_m2": "The energy to part the interface into two relaxed slabs, with the film still strained.", "shortest_distance_across_A": "The shortest distance between an atom of the substrate and one of the film.", "interface_dipole_eV": "How far joining raises the film's levels against the substrate's, from where a common vacuum level puts them."}, "search": ["the learned potential PET-MAD, with D3's dispersion, relaxed 32 placings of 2 pairs of endings, and has a work of separation of 1.81 J/m² for this one", "InGaO₃ ends, before relaxing and in one cell of its face, in In₂Ga₂O₆, In₂Ga₂O₆ at 1.7 Å", "AlInP₂ ends, before relaxing and in one cell of its face, in AlP, InP at 2.0 Å", "AlInP₂'s indices are on its ordered cell's axes, and its (100) is the (110) face of its parent zincblende"], "other_endings": ["in the same DFT with AlInP₂ ending in InP, AlP at 2.0 Å, which ranks 0.65 J/m² behind: valence offset +2.13 eV, conduction offset +1.02 eV, dipole +0.73 eV and work of separation 1.15 J/m², with a bare ionisation energy of 5.81 eV for AlInP₂ and In–O nearest across (its joined cell's furthest atom, of O, moved 1.74 Å; less sure, for a rearranged joined cell and the start of a reaction or of mixing)"], "bonding": "shortest distance across 1.72 Å (Al–O, the film's atom first); contacts within 1.17 times their covalent radii and 0.7 Å of both atoms' shortest: Al–O 4.3 per nm² at 1.72–1.85 Å, P–In 2.9 per nm² at 2.45–2.57 Å", "structure": {"cell_A": [[5.753, 0.0, 0.0], [0.0, 12.027, 0.0], [0.0, 0.0, 50.4]], "symbols": "In In Ga Ga O O O O O O In In Ga Ga O O O O O O In In Ga Ga O O O O O O In In Ga Ga O O O O O O In In Ga Ga O O O O O O In In Ga Ga O O O O O O In In Ga Ga O O O O O O In In Ga Ga O O O O O O In In Ga Ga O O O O O O In In Ga Ga O O O O O O In In Ga Ga O O O O O O In P Al P In P Al P In P Al P In P Al P In P Al P In P Al P In P Al P In P Al P In P Al P In P Al P In P Al P In P Al P In P Al P In P Al P In P Al P", "substrate_atoms": 110, "positions_from_the_learned_potential_A": [[5.73, 11.67, 6.94], [0.03, 5.65, 6.94], [4.19, 2.96, 7.02], [1.57, 8.97, 7.02], [0.24, 3.33, 6.84], [5.51, 9.35, 6.84], [4.14, 1.07, 6.79], [1.91, 10.85, 6.74], [1.61, 7.08, 6.79], [3.85, 4.84, 6.74], [2.87, 0.06, 8.36], [2.88, 6.08, 8.36], [1.09, 2.98, 8.47], [4.67, 9.0, 8.47], [2.98, 2.9, 8.49], [2.77, 8.91, 8.49], [0.97, 1.01, 8.38], [4.65, 10.97, 8.65], [4.79, 7.02, 8.38], [1.11, 4.96, 8.65], [5.74, 0.05, 10.15], [0.01, 6.07, 10.15], [3.88, 3.02, 10.17], [1.87, 9.03, 10.17], [0.05, 2.94, 10.11], [5.7, 8.95, 10.11], [3.82, 1.06, 10.16], [1.88, 10.99, 10.1], [1.93, 7.07, 10.16], [3.88, 4.97, 10.1], [2.88, 0.0, 11.79], [2.88, 6.01, 11.79], [0.96, 3.01, 11.79], [4.79, 9.02, 11.79], [2.88, 3.01, 11.79], [2.88, 9.02, 11.79], [0.96, 1.05, 11.79], [4.79, 10.98, 11.79], [4.79, 7.07, 11.79], [0.96, 4.96, 11.79], [5.75, 0.0, 13.45], [5.75, 6.01, 13.45], [3.84, 3.01, 13.45], [1.92, 9.02, 13.45], [5.75, 3.01, 13.45], [5.75, 9.02, 13.45], [3.84, 1.05, 13.45], [1.92, 10.98, 13.45], [1.92, 7.07, 13.45], [3.84, 4.96, 13.45], [2.88, 0.0, 15.11], [2.88, 6.01, 15.11], [0.96, 3.01, 15.11], [4.79, 9.02, 15.11], [2.88, 3.01, 15.11], [2.88, 9.02, 15.11], [0.96, 1.05, 15.11], [4.79, 10.98, 15.11], [4.79, 7.07, 15.11], [0.96, 4.96, 15.11], [5.75, 0.0, 16.77], [5.75, 6.01, 16.77], [3.84, 3.01, 16.77], [1.92, 9.02, 16.77], [5.75, 3.01, 16.77], [5.75, 9.02, 16.77], [3.84, 1.05, 16.77], [1.92, 10.98, 16.77], [1.92, 7.07, 16.77], [3.84, 4.96, 16.77], [2.88, 0.0, 18.43], [2.88, 6.01, 18.43], [0.96, 3.01, 18.43], [4.79, 9.02, 18.43], [2.88, 3.01, 18.43], [2.88, 9.02, 18.43], [0.96, 1.05, 18.43], [4.79, 10.98, 18.43], [4.79, 7.07, 18.43], [0.96, 4.96, 18.43], [0.03, 0.01, 20.11], [5.7, 6.02, 20.09], [3.84, 2.95, 20.05], [1.91, 9.0, 20.08], [5.75, 2.96, 20.07], [5.73, 9.09, 20.09], [3.85, 0.97, 20.22], [1.88, 10.95, 20.04], [1.88, 7.06, 20.15], [3.85, 4.93, 20.02], [2.91, 11.68, 21.77], [2.78, 5.81, 21.68], [0.92, 3.02, 21.71], [4.87, 8.95, 21.74], [2.78, 3.19, 21.6], [2.99, 9.32, 21.72], [1.24, 0.95, 21.76], [4.94, 11.11, 22.09], [4.5, 7.05, 21.63], [0.8, 5.05, 21.89], [0.07, 0.49, 23.45], [5.45, 6.32, 23.45], [3.75, 3.33, 23.24], [2.07, 9.06, 23.44], [5.36, 2.56, 22.93], [0.53, 8.32, 22.78], [2.77, 2.36, 24.35], [2.25, 10.93, 23.86], [3.01, 7.73, 24.28], [3.69, 5.13, 23.44], [4.37, 5.11, 43.08], [3.04, 7.12, 43.66], [1.89, 7.12, 41.59], [0.59, 5.11, 41.55], [4.77, 5.11, 39.51], [3.2, 7.12, 39.56], [1.91, 7.12, 37.56], [0.61, 5.11, 37.55], [4.79, 5.12, 35.56], [3.23, 7.13, 35.56], [1.91, 7.12, 33.57], [0.61, 5.11, 33.57], [4.79, 5.12, 31.58], [3.23, 7.13, 31.58], [1.91, 7.1, 29.6], [0.59, 5.12, 29.57], [4.89, 5.15, 27.45], [3.34, 7.11, 27.72], [2.12, 7.29, 25.74], [0.82, 5.23, 25.5], [4.37, 9.12, 43.08], [3.04, 11.13, 43.66], [1.89, 11.13, 41.59], [0.59, 9.12, 41.55], [4.77, 9.12, 39.51], [3.2, 11.13, 39.56], [1.91, 11.13, 37.56], [0.61, 9.12, 37.55], [4.79, 9.13, 35.56], [3.23, 11.13, 35.56], [1.91, 11.13, 33.57], [0.61, 9.12, 33.57], [4.79, 9.13, 31.58], [3.23, 11.13, 31.58], [1.89, 11.13, 29.59], [0.63, 9.12, 29.65], [4.81, 9.14, 27.66], [3.2, 11.08, 27.61], [1.82, 11.01, 25.66], [0.57, 9.06, 25.72], [4.37, 1.1, 43.08], [3.04, 3.11, 43.66], [1.89, 3.11, 41.59], [0.59, 1.1, 41.55], [4.77, 1.1, 39.51], [3.2, 3.11, 39.56], [1.91, 3.11, 37.56], [0.61, 1.1, 37.55], [4.79, 1.11, 35.56], [3.23, 3.12, 35.56], [1.91, 3.11, 33.57], [0.61, 1.1, 33.57], [4.79, 1.11, 31.58], [3.23, 3.12, 31.58], [1.9, 3.15, 29.59], [0.59, 1.13, 29.57], [4.6, 1.1, 27.67], [3.2, 3.19, 27.61], [1.84, 2.98, 25.65], [0.52, 0.97, 25.81]], "relaxed_positions_A": [[5.73, 11.67, 6.94], [0.03, 5.65, 6.94], [4.19, 2.96, 7.02], [1.57, 8.97, 7.02], [0.24, 3.33, 6.84], [5.51, 9.35, 6.84], [4.14, 1.07, 6.79], [1.91, 10.85, 6.74], [1.61, 7.08, 6.79], [3.85, 4.84, 6.74], [2.87, 0.06, 8.36], [2.88, 6.08, 8.36], [1.09, 2.98, 8.47], [4.67, 9.0, 8.47], [2.98, 2.9, 8.49], [2.77, 8.91, 8.49], [0.97, 1.01, 8.38], [4.65, 10.97, 8.65], [4.79, 7.02, 8.38], [1.11, 4.96, 8.65], [5.74, 0.05, 10.15], [0.01, 6.07, 10.15], [3.88, 3.02, 10.17], [1.87, 9.03, 10.17], [0.05, 2.94, 10.11], [5.7, 8.95, 10.11], [3.82, 1.06, 10.16], [1.88, 10.99, 10.1], [1.93, 7.07, 10.16], [3.88, 4.97, 10.1], [2.88, 0.0, 11.79], [2.88, 6.01, 11.79], [0.96, 3.01, 11.79], [4.79, 9.02, 11.79], [2.88, 3.01, 11.79], [2.88, 9.02, 11.79], [0.96, 1.05, 11.79], [4.79, 10.98, 11.79], [4.79, 7.07, 11.79], [0.96, 4.96, 11.79], [5.75, 0.0, 13.45], [5.75, 6.01, 13.45], [3.84, 3.01, 13.45], [1.92, 9.02, 13.45], [5.75, 3.01, 13.45], [5.75, 9.02, 13.45], [3.84, 1.05, 13.45], [1.92, 10.98, 13.45], [1.92, 7.07, 13.45], [3.84, 4.96, 13.45], [2.88, 0.0, 15.11], [2.88, 6.01, 15.11], [0.96, 3.01, 15.11], [4.79, 9.02, 15.11], [2.88, 3.01, 15.11], [2.88, 9.02, 15.11], [0.96, 1.05, 15.11], [4.79, 10.98, 15.11], [4.79, 7.07, 15.11], [0.96, 4.96, 15.11], [5.75, 0.0, 16.77], [5.75, 6.01, 16.77], [3.84, 3.01, 16.77], [1.92, 9.02, 16.77], [5.75, 3.01, 16.77], [5.75, 9.02, 16.77], [3.84, 1.05, 16.77], [1.92, 10.98, 16.77], [1.92, 7.07, 16.77], [3.84, 4.96, 16.77], [2.88, 0.0, 18.43], [2.88, 6.01, 18.43], [0.96, 3.01, 18.43], [4.79, 9.02, 18.43], [2.88, 3.01, 18.43], [2.88, 9.02, 18.43], [0.96, 1.05, 18.43], [4.79, 10.98, 18.43], [4.79, 7.07, 18.43], [0.96, 4.96, 18.43], [0.03, 0.01, 20.12], [5.7, 6.03, 20.11], [3.83, 2.96, 20.06], [1.92, 9.0, 20.1], [5.75, 2.96, 20.06], [5.74, 9.09, 20.06], [3.85, 0.98, 20.19], [1.89, 10.95, 20.03], [1.88, 7.07, 20.13], [3.85, 4.93, 20.02], [2.91, 11.69, 21.78], [2.77, 5.84, 21.7], [0.91, 3.04, 21.71], [4.89, 8.97, 21.73], [2.76, 3.19, 21.59], [3.0, 9.32, 21.7], [1.24, 0.95, 21.75], [4.96, 11.11, 22.06], [4.5, 7.07, 21.62], [0.79, 5.05, 21.88], [0.08, 0.49, 23.45], [5.41, 6.38, 23.51], [3.74, 3.32, 23.24], [2.1, 9.06, 23.44], [5.34, 2.54, 22.9], [0.57, 8.33, 22.72], [2.73, 2.34, 24.31], [2.29, 10.92, 23.85], [3.05, 7.7, 24.24], [3.7, 5.12, 23.41], [4.37, 5.1, 43.09], [3.05, 7.11, 43.67], [1.9, 7.11, 41.6], [0.59, 5.1, 41.56], [4.78, 5.1, 39.52], [3.21, 7.11, 39.57], [1.92, 7.11, 37.56], [0.62, 5.1, 37.56], [4.8, 5.11, 35.57], [3.24, 7.12, 35.57], [1.92, 7.11, 33.58], [0.62, 5.1, 33.58], [4.8, 5.11, 31.59], [3.24, 7.12, 31.59], [1.93, 7.09, 29.61], [0.6, 5.11, 29.57], [4.9, 5.13, 27.46], [3.35, 7.1, 27.7], [2.14, 7.27, 25.71], [0.83, 5.23, 25.49], [4.37, 9.11, 43.09], [3.05, 11.12, 43.67], [1.9, 11.12, 41.6], [0.59, 9.11, 41.56], [4.78, 9.11, 39.52], [3.21, 11.12, 39.57], [1.92, 11.12, 37.56], [0.62, 9.11, 37.56], [4.8, 9.12, 35.57], [3.24, 11.13, 35.57], [1.92, 11.12, 33.58], [0.62, 9.11, 33.58], [4.8, 9.12, 31.59], [3.24, 11.13, 31.59], [1.9, 11.12, 29.6], [0.65, 9.11, 29.65], [4.84, 9.13, 27.67], [3.2, 11.05, 27.6], [1.83, 10.99, 25.64], [0.55, 9.03, 25.65], [4.37, 1.09, 43.09], [3.05, 3.1, 43.67], [1.9, 3.1, 41.6], [0.59, 1.09, 41.56], [4.78, 1.1, 39.52], [3.21, 3.1, 39.57], [1.92, 3.1, 37.56], [0.62, 1.09, 37.56], [4.8, 1.1, 35.57], [3.24, 3.11, 35.57], [1.92, 3.1, 33.58], [0.62, 1.09, 33.58], [4.8, 1.1, 31.59], [3.24, 3.11, 31.59], [1.91, 3.13, 29.6], [0.6, 1.12, 29.57], [4.6, 1.08, 27.7], [3.2, 3.18, 27.59], [1.84, 2.95, 25.64], [0.52, 0.94, 25.82]], "largest_force_eV_per_A": 0.018}, "notes_on_the_results": {"warnings": ["The joined cell has rearranged, moving an atom of O in InGaO₃ by 1.9 Å, and another search could end elsewhere.", "The crystals have begun to react or mix, and the values include that. These atoms have lost at least half of their shortest bonds to their own crystal, and are bonded to the other: 2 O of InGaO₃ (from In to Al)."]}, "run_times": ["structure search with the learned potential PET-MAD and D3 (170 atoms): 562 s on 16 vCPUs (AMD EPYC).", "r²SCAN+rVV10 potentials and edges of a bulk crystal in our DFT code, 2 runs (4 to 10 atoms): 5 to 6 s each on 16 vCPUs (AMD EPYC).", "HSE06 band edges of a bulk crystal in our DFT code, 2 runs (4 to 10 atoms): 7 to 8 s each on 16 vCPUs (AMD EPYC).", "r²SCAN+rVV10 relaxation of a slab in our DFT code, 5 runs (60 to 170 atoms): 44 to 588 s each on 16 vCPUs (AMD EPYC, Intel Xeon).", "r²SCAN+rVV10 single point of a slab in our DFT code, 5 runs (60 to 170 atoms): 18 to 237 s each on 16 vCPUs (AMD EPYC, Intel Xeon)."]}